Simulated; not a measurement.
{"formula": "Ba6As3Br2Cl", "space_group": "P-3m1", "property": "Bader charges", "method": {"name": "r²SCAN+rVV10, with Bader's analysis of the density", "program": "our DFT code", "known_error": "In our tests on over 100 crystals, our DFT code's and VASP's mean charges of an element differed by 0.01 e in the median, and by about 0.3 e at most, in perchlorates, where our DFT code's match a calculation with all the electrons."}, "notes": ["A Bader charge is not an oxidation state: in a salt it's usually smaller, and in an alloy it also counts how the atoms share the space.", "Our own script averages the atoms' charges, and gives any maximum of the density on a bond between two like atoms of a non-metal or metalloid to those atoms.", "The remaining notes are on the crystal's structure and ground state.", "The gap in r²SCAN+rVV10 is typically 20 to 30% too narrow, by our tests."], "values": {"mean_charges_e": {"Ba": 1.37, "As": -1.87, "Br": -0.86, "Cl": -0.88}, "mean_basin_volumes_Å3": {"Ba": 30.3, "As": 47.0, "Br": 44.3, "Cl": 36.7}}, "structure": {"cell": {"a": 4.75, "c": 22.922}, "sites": [["Ba", "2c", 0, 0, 0.2645], ["Ba", "2d", "1/3", "2/3", 0.0747], ["Ba", "2d", "1/3", "2/3", 0.5861], ["As", "1a", 0, 0, 0], ["As", "2d", "1/3", "2/3", 0.3392], ["Br", "2d", "1/3", "2/3", 0.8304], ["Cl", "1b", 0, 0, 0.5]], "relaxed_in": "r²SCAN+rVV10", "starting_structure": "a guess, made by putting other elements into another crystal's structure, and relaxing or resizing it with learned potentials"}, "ground_state": {"method": "r²SCAN+rVV10", "program": "our DFT code", "energy_above_hull_meV_per_atom": 0, "magnetic_order": "none"}, "run_times": {"this_property": ["Our DFT code, r²SCAN+rVV10 single point with Bader charges (12 atoms, 144 k-points): 32 s on 4 vCPUs (Intel Xeon)."]}}